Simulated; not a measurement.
{"title": "Ga (adatom) + Si (top layer) → Ga (top layer) + Si (adatom), on Si(001)-2×1, strained by −3.0% in its plane", "sort": "incorporation of an adatom", "process": "epitaxy on Si from the vapour, or its doping, pretreatment or contamination", "equation": "Ga (adatom) + Si (top layer) → Ga (top layer) + Si (adatom)", "surface": "Si(001)-2×1, strained by −3.0% in its plane: rows of dimers, eight to a cell. It is clean.", "series": [{"series": "incorporation of an adatom, as the dopant changes (crystal: Si; face: (001)-2×1; cover: none; strain: strained by −3.0% in its plane)", "what_changes": "the dopant", "here": "Ga"}, {"series": "incorporation of an adatom, as the strain changes (dopant: Ga; crystal: Si; face: (001)-2×1; cover: none)", "what_changes": "the strain", "here": "strained by −3.0% in its plane"}], "method": {"slab": "The slab has 7 atomic layers, and was built, before its strain, at the bulk's r²SCAN+rVV10 lattice constants. Its lowest two layers are held, as is the underside's ending of H. The top's reconstruction and cover were chosen, and weren't tested against others. For this record DFT relaxed all but the 64 held atoms of the slab's 145 (GaSi₁₁₂H₃₂), in a periodic cell of 14.91 by 14.91 Å at 90° (2.22 nm²) that is 25 Å high.", "dft": "Plane-wave PAW DFT in our DFT code, with a cutoff of 510 eV (around which the plane waves fade out), the single k-point (0.25, 0.25), Gaussian smearing of 0.02 eV and a dipole correction. Structures were converged on r²SCAN+rVV10's own forces, to 0.03 eV/Å unless a doubt says otherwise, by our optimiser, in which a learned potential only chooses the next point. Each energy is then a single point with a search for lower electronic states, magnetic ones included. The values in HSE06-D3(BJ), rev-vdW-DF2 and RPBE are such single points on r²SCAN+rVV10's structures, and not those methods' own minima or saddles. RPBE has no dispersion term, so can put a state that dispersion binds, as it does a large adsorbed molecule, far too high.", "search": "Where a state's sites or forms were searched, that was done with the potential PET-MAD (PET-MAD-S 1.6, learned from r²SCAN without spin), with D3(BJ) added. DFT relaxed the lowest few, and its lowest is given, passing over any that were seen to have split or swapped atoms. A lower form may exist.", "warnings": "The optimiser's points go through the program's interface for dynamics, which can warn of a trajectory's energy whenever the search jumps to an unrelated structure. A real change of electronic state at a given structure shows against its single point, and is then listed as a doubt."}, "known_errors": ["This sort of energy hasn't been checked against measurements.", "On our structures, mostly of non-metals, VASP's single points repeated 133 of r²SCAN+rVV10's barriers to 0.008 eV on average (1% of their mean size), and 159 reaction energies to 0.012 eV (1%). A finer k-mesh moved such values by under 0.01 eV on average (under 1%), and by 0.17 eV at most.", "Energies are electronic ones, extrapolated to no smearing, with no zero-point, thermal or entropy terms and no spin–orbit coupling. They hold for this slab and coverage, and the slab's size wasn't varied for this case."], "values": [{"quantity": "incorporation energy", "definition": "The change in energy as an adatom of Ga and one Si atom of the top layer swap roles, which is negative where that is favoured. Each adatom is in the lowest place that was found near the site, other than those in which it enters the lattice, which can be lower. No path between the two was calculated.", "eV": {"r²SCAN+rVV10": 0.17, "HSE06-D3(BJ)": 0.23, "rev-vdW-DF2": 0.36, "RPBE": 0.43}, "agreement": "The slab's 3 methods with dispersion agree on the sign, and span 0.19 eV, or 112% of r²SCAN+rVV10's value. RPBE, without dispersion, has the same sign as r²SCAN+rVV10."}], "notes": ["HSE06-D3(BJ)'s values are less sure, since the program warned of the state “Ga as an adatom” and the state “Ga in the top layer, and the Si atom that it displaced as an adatom nearby” (dispersion reference change)."], "states": {"about": "All of these are r²SCAN+rVV10's, unless a key names another method. An atom's number is its place in the cell, and a bonded neighbour is any atom within about 1.3 times the sum of the covalent radii, which at a saddle can be a mere contact. Bader's charges are left out where their basins were doubtful, and on a slab with covalent bonds between like atoms, where their signs can mislead. Löwdin's are on another scale, and are too positive by the electrons that their orbitals miss, as their mean shows. Atoms' moments are Hirshfeld's. A slab's gap and edges are those of the whole thin slab at its k-points, surface states and underside included, so they aren't the material's own. Those points omit Γ, so they can overstate even the slab's gap, and serve only to compare states. The dipole is the whole cell's, and is positive where its positive end is on top.", "each": [{"state": "Ga as an adatom", "formula": "GaSi₁₁₂H₃₂", "forms_relaxed_by_dft": 6, "bonded_neighbours_Å": {"Ga145": "Si12 2.47, Si8 2.47, Si24 2.81", "Si11": "Si23 2.32, Si27 2.32, Si12 2.38"}, "loewdin_charges_e": {"Ga145": 0.2, "Si11": 0.06, "mean of all atoms": 0.04}, "moments_muB": {"cell": 1.0, "Si11": 0.57}, "gap_eV": {"r²SCAN+rVV10": 0.73, "HSE06-D3(BJ)": 1.09}, "band_edges_from_the_vacuum_eV": {"r²SCAN+rVV10": {"highest_filled": -5.15, "lowest_empty": -4.42}, "HSE06-D3(BJ)": {"highest_filled": -5.28, "lowest_empty": -4.19}}, "dipole_e_Å": -0.11, "positions_Å": "Si8 10.29 3.74 14.98; Si11 8.05 7.43 15.07; Si12 10.43 7.41 15.12; Si23 7.51 5.46 13.98; Si24 11.04 5.60 13.76; Si27 7.56 9.41 13.98; Ga145 11.03 5.50 16.56"}, {"state": "Ga in the top layer, and the Si atom that it displaced as an adatom nearby", "formula": "GaSi₁₁₂H₃₂", "forms_relaxed_by_dft": 8, "bonded_neighbours_Å": {"Si145": "Si16 2.35, Si12 2.37, Si28 2.44", "Ga11": "Si27 2.34, Si23 2.35, Si12 2.39"}, "loewdin_charges_e": {"Si145": 0.04, "Ga11": 0.08, "mean of all atoms": 0.04}, "moments_muB": {"cell": 1.0, "Si15": 0.56}, "gap_eV": {"r²SCAN+rVV10": 0.81, "HSE06-D3(BJ)": 1.17}, "band_edges_from_the_vacuum_eV": {"r²SCAN+rVV10": {"highest_filled": -5.23, "lowest_empty": -4.41}, "HSE06-D3(BJ)": {"highest_filled": -5.37, "lowest_empty": -4.2}}, "dipole_e_Å": -0.13, "positions_Å": "Ga11 8.36 7.50 14.91; Si12 10.70 7.56 15.35; Si16 10.43 11.04 15.25; Si23 7.50 5.54 13.95; Si27 7.40 9.39 13.93; Si28 11.13 9.28 13.74; Si145 11.98 9.45 16.01"}]}, "run_times": ["relaxations with the learned potential PET-MAD and D3(BJ), 2 runs (145 atoms): 202 to 387 s each on 8 vCPUs (AMD EPYC, Intel Xeon).", "r²SCAN+rVV10 relaxation in our DFT code, with the learned potential PET-MAD choosing the steps, 14 runs (145 atoms): 218 to 1,818 s each on 16 vCPUs (AMD EPYC, Intel Xeon).", "r²SCAN+rVV10 single point in our DFT code, with a search for lower electronic states, 14 runs (145 atoms): 115 to 440 s each on 16 vCPUs (AMD EPYC, Intel Xeon, Intel Xeon 6975P-C).", "rev-vdW-DF2 single point in our DFT code, with a search for lower electronic states, 2 runs (145 atoms): 86 to 133 s each on 16 vCPUs (AMD EPYC, Intel Xeon).", "RPBE single point in our DFT code, with a search for lower electronic states, 2 runs (145 atoms): 113 to 115 s each on 16 vCPUs (AMD EPYC, Intel Xeon 6975P-C).", "HSE06-D3(BJ) single point in our DFT code, with a search for lower electronic states (145 atoms): 1,081 s on 16 vCPUs (Intel Xeon).", "HSE06-D3(BJ) single point in our DFT code, with a search for lower electronic states (145 atoms): 23 s on one H100."]}